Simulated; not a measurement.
{"formula": "BaHfSe3", "space_group": "P6_3/mmc", "property": "Bader charges", "method": {"name": "r²SCAN+rVV10, with Bader's analysis of the density", "program": "our DFT code", "known_error": "In our tests on over 100 crystals, our DFT code's and VASP's mean charges of an element differed by 0.01 e in the median, and by about 0.3 e at most, in perchlorates, where our DFT code's match a calculation with all the electrons."}, "notes": ["A Bader charge is not an oxidation state: in a salt it's usually smaller, and in an alloy it also counts how the atoms share the space.", "Our own script averages the atoms' charges, and gives any maximum of the density on a bond between two like atoms of a non-metal or metalloid to those atoms.", "Electrons between the atoms, as in an electride, count as an atom's unless the density has a maximum there.", "The values leave out spin–orbit coupling."], "caution": "The crystal's structure or ground state is in some doubt; see the notes after the results.", "values": {"mean_charges_e": {"Ba": 1.55, "Hf": 2.03, "Se": -1.19}, "mean_basin_volumes_Å3": {"Ba": 28.8, "Hf": 12.8, "Se": 32.8}}, "structure": {"cell": {"a": 7.155, "c": 6.322}, "sites": [["Ba", "2c", "1/3", "2/3", 0.25], ["Hf", "2a", 0, 0, 0], ["Se", "6h", 0.8279, 0.6558, 0.25]], "relaxed_in": "r²SCAN+rVV10", "starting_structure": "a guess, made by putting other elements into another crystal's structure, and relaxing or resizing it with learned potentials"}, "ground_state": {"method": "r²SCAN+rVV10", "program": "our DFT code", "energy_above_hull_meV_per_atom": 61, "magnetic_order": "none"}, "notes_on_the_results": {"notes": ["The remaining notes are on the crystal's structure and ground state.", "The crystal lies 61 meV per atom above another structure of this formula, one from our own calculations in space group Pnma.", "The ground state's bands, in r²SCAN+rVV10, touch or overlap only slightly, and that functional can close a real gap."]}, "run_times": {"this_property": ["Our DFT code, r²SCAN+rVV10 single point with Bader charges (10 atoms, 392 k-points): 58 s on 4 vCPUs (Intel Xeon)."]}}